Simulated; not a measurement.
{"title": "Diffusion of Sb through TaC, as an interstitial", "series": ["Guests in TaC, between the sites", "Sb in conducting carbides, between the sites"], "method": "Plane-wave PAW DFT in our DFT code, in a neutral periodic cell of the ideal crystal, of fixed size, at 0 K, with no zero-point energy or spin–orbit coupling. The learned potentials PET-MAD-S 1.6 and PET-OMat-S 1.0 proposed starting structures, and give none of the values. r²SCAN relaxed them with quicker settings: a 2×2×2 k-mesh, a smearing of 0.2 eV, coarser grids, larger cores for a host's late metals, and plane waves that fade out around 390 eV. r²SCAN's energies are single points at those structures, on a 5×5×5 mesh (interpolated from a coarser one) with that cutoff at 390 eV and a search for lower electronic and magnetic states, and are extrapolated from a smearing of 0.1 eV to none. PBEsol, RPBE and optB86b-vdW gave single points on the coarse mesh, with spin only where r²SCAN has moments and with those structures stretched to each one's own lattice, and take r²SCAN's correction for the mesh. Tantalum has 13 valence electrons.", "search": "As the barrier was high, each potential led a search of its own. In the one that is kept, the potential found 13 forms and tried 88 paths between them. Over both, r²SCAN made 95 relaxations, screened the saddles that could matter by single points, and made 57 climbing-image elastic bands, from bent starts. No saddle's vibrations were calculated. The search lets the guest push out a host atom that stays near, but adds no other defect to the ideal crystal. This is diffusion through the perfect lattice, while in a real film grain boundaries are often much faster.", "definitions": "The migration barrier is the highest saddle of the lowest path found on which the guest can travel without end, over the defect's lowest form. The highest saddle over the guest's own element is the solution energy plus the barrier. The guest comes from rhombohedral Sb. The host's formation energy takes its carbon from diamond. A relaxation volume is by how much the defect would swell a free crystal, and directions are on the conventional cell's three axes.", "known_errors": "Interstitials' barriers in compounds haven't been checked against measurements. In tests, a final mesh 1.6 times as dense moved 9 barriers by 0.01 eV on average (0.4% of their size, and 0.03 eV at most), and 21 vacancies' formation energies by 0.03 eV on average (1.4% of their size, and 0.13 eV at most). Cells of twice the size moved 14 barriers by 0.09 eV on average (3.0% of their size, and 0.39 eV at most), and 12 vacancies' formation energies by 0.07 eV on average (2.3% of their size, and 0.29 eV at most). VASP in our DFT code's place moved 7 barriers by 0.01 eV on average (0.3% of their size, and 0.02 eV at most), and 4 vacancies' formation energies by 0.01 eV on average (0.3% of their size, and 0.02 eV at most). The search can miss a lower path or form. Of 53 routes that a test searched again, twice as hard and with other potentials, 4 ended with a saddle or a resting form over 0.1 eV lower, and 2 with one that much higher, by up to 23% of the barrier. ", "host": {"name": "TaC", "structure": "rock salt", "space_group": "Fm-3m (225)", "r²SCAN lattice constants, Å": [4.462, 4.462, 4.462], "r²SCAN bulk modulus, GPa": 336, "supercell": "128 sites, at least 12.62 Å from their images", "formation energy, eV per atom": {"r²SCAN": -0.74, "PBEsol": -0.68, "RPBE": -0.65, "optB86b-vdW": -0.7}, "r²SCAN mean Bader charges, e": {"Ta": 2.01, "C": -2.01}, "r²SCAN chemical potentials, in eV from the pure elements'": {"Ta-rich (where C vacancies cost nothing)": {"Ta": -0.85, "C": -0.63}, "C-rich": {"Ta": -1.48, "C": 0.0}}}, "values": {"migration barrier, eV": {"r²SCAN": 4.29, "PBEsol": 4.44, "RPBE": 4.16, "optB86b-vdW": 4.32}, "solution energy, eV": {"r²SCAN": 13.36, "PBEsol": 12.98, "RPBE": 12.83, "optB86b-vdW": 12.95}, "highest saddle over the guest's own element, eV": {"r²SCAN": 17.65, "PBEsol": 17.42, "RPBE": 16.99, "optB86b-vdW": 17.27}, "directions": "That barrier is for travel in all three dimensions.", "with the guest never resting on a host atom's site": {"lowest such form over the lowest of all, eV": {"r²SCAN": 3.17, "PBEsol": 3.41, "RPBE": 3.27, "optB86b-vdW": 3.37}, "migration barrier from that form, eV": {"r²SCAN": 1.23, "PBEsol": 1.23, "RPBE": 1.05, "optB86b-vdW": 1.13}}, "agreement": "r²SCAN, PBEsol, RPBE and optB86b-vdW put the migration barrier from 4.16 to 4.44 eV, a spread of 7% of r²SCAN's value."}, "rates": {"about": "Each is log₁₀ of a rate in s⁻¹, as ν exp(−E/kT) with that functional's energy. ν is 6.1 THz, the frequency in a sine-shaped well of the limiting hop's r²SCAN height, length and mass. That leaves out the entropy and the number of equivalent hops, which can add two or more decades, and an error of 0.1 eV is 0.75 decades at 400 °C.", "one interstitial's passages over the highest saddle": {"100 °C": {"r²SCAN": -45.2, "PBEsol": -47.2, "RPBE": -43.4, "optB86b-vdW": -45.6}, "400 °C": {"r²SCAN": -19.3, "PBEsol": -20.5, "RPBE": -18.3, "optB86b-vdW": -19.6}, "800 °C": {"r²SCAN": -7.4, "PBEsol": -8.1, "RPBE": -6.7, "optB86b-vdW": -7.5}}}, "the lowest form, in r²SCAN": {"form": "The guest is on a site of C, 0.08 Å from its centre. An atom of C (2.1 Å from the guest) lies off the sites, 1.36 Å from an atom of C.", "guest's nearest atoms' distances, Å": {"C": [2.1], "Ta": [2.54, 2.56, 2.56, 2.56, 2.57, 2.57]}, "guest's Bader charge, e": -0.36, "guest's Bader volume, Å³": 17.4, "guest's moment, μB": 0.0, "relaxation volume, Å³": 30.3, "atoms around the guest (x y z from it, Å)": "C 1.43 -1.48 -0.43; Ta -0.06 0.07 2.54; Ta -0.15 0.12 -2.55; Ta 2.55 0.27 0.03; Ta -0.33 -2.54 0.03; Ta -0.05 2.57 0.02; Ta -2.57 0.06 0.02; C -0.05 -2.20 2.24; C 2.20 0.06 2.24; C 2.20 0.13 -2.28; C -0.14 -2.19 -2.28; C -0.05 2.31 -2.23; C -2.32 0.06 -2.23; C -0.05 2.29 2.26; C -2.29 0.05 2.26; C 2.21 2.35 0.02; C -2.28 2.28 0.01; C -2.38 -2.20 0.02; C 2.35 -2.28 0.17"}, "the highest saddle, in r²SCAN": {"on a hop in which": "an atom of C moves 2.11 Å and the guest moves 1.97 Å", "guest's nearest atoms' distances, Å": {"C": [2.05, 2.32, 2.33, 2.33], "Ta": [2.42, 2.42, 2.42]}, "guest's Bader charge, e": 0.62, "guest's Bader volume, Å³": 13.9, "guest's moment, μB": 0.0, "relaxation volume, Å³": 33.8, "atoms around the guest (x y z from it, Å)": "C -1.19 -1.19 -1.18; C 1.56 1.56 -0.72; C 1.56 -0.72 1.57; C -0.73 1.56 1.57; Ta 1.99 -0.97 -0.97; Ta -0.98 1.99 -0.97; Ta -0.97 -0.97 1.99; Ta 1.63 1.64 1.64; Ta -0.69 -0.69 -3.08; Ta -0.68 -3.09 -0.68; Ta -3.09 -0.68 -0.68; C 1.55 -0.72 -3.01; C -0.72 1.55 -3.01; C 1.55 -3.01 -0.72; C -0.72 -3.01 1.55; C -3.02 1.55 -0.72; C -3.01 -0.72 1.55"}, "path": {"about": "Energies here are r²SCAN's with the quicker settings, over form A, which is the lowest with the final ones. These hops can be repeated without end, and each round advances the guest by 2.23 Å along [0 0 1] on average.", "forms": {"A": {"energy, eV": 0.0, "form": "The guest is on a site of C, 0.08 Å from its centre. An atom of C (2.1 Å from the guest) lies off the sites, 1.36 Å from an atom of C."}, "B": {"energy, eV": 3.14, "form": "The guest lies off the sites, 1.92 Å from the nearest."}}, "hops": [{"from": "A", "to": "B", "in which": "an atom of C moves 2.11 Å and the guest moves 1.97 Å", "top, eV": 4.16}, {"from": "B", "to": "A", "in which": "an atom of C moves 2.11 Å and the guest moves 1.97 Å", "top, eV": 4.16}, {"from": "A", "to": "A", "in which": "an atom of C moves 0.89 Å", "top, eV": 0.2}]}, "run_times": ["r²SCAN relaxation of the perfect supercell, in our DFT code (128 atoms): 65 s on 16 vCPUs (AMD EPYC).", "r²SCAN single points at the full cutoff, on the fine mesh with a search for lower electronic states, and on the coarse mesh, in our DFT code (128 atoms): 639 s on 16 vCPUs (AMD EPYC).", "single points in PBEsol, RPBE, optB86b-vdW, in our DFT code (128 atoms): 100 s on 8 vCPUs (AMD EPYC).", "relaxations of a reference crystal or molecule in each functional, in our DFT code, 8 runs (1 to 8 atoms): 4 to 56 s each on 8 vCPUs (AMD EPYC).", "a search for forms and paths with the learned potential PET-OMat-S 1.0, which only proposes structures (129 atoms): 1,064 s on 8 vCPUs (Intel Xeon).", "a stretch of the search for the lowest path, which is many r²SCAN relaxations and elastic bands, in our DFT code, 2 runs (129 atoms): 647 to 1,220 s each on one H100.", "a search for forms and paths with the learned potential PET-MAD-S 1.6, which only proposes structures (129 atoms): 5,496 s on 8 vCPUs (Intel Xeon).", "r²SCAN single points at the full cutoff, on the fine mesh with a search for lower electronic states, and on the coarse mesh, in our DFT code, 5 runs (129 atoms): 27 to 43 s each on one H100.", "single points in PBEsol, RPBE, optB86b-vdW, in our DFT code (129 atoms): 25 s on one H100."]}